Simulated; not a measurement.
{"material": "Cm InGa₃N₄(010) [wurtzite (11-20)] on I4/mmm Ba₂HfS₄(001)", "family": "junctions of semiconductors and insulators", "design": {"substrate": "Ba2HfS4", "film": "InGa3N4", "fit": 1}, "method": "One abrupt interface between two stoichiometric slabs in vacuum, at 0 K, with the film strained to the substrate. Indices are on the axes of each space group's standard setting. Each crystal was relaxed beforehand in r²SCAN+rVV10 in VASP. The learned potential PET-MAD ranked its faces and endings, and with D3 chose the arrangement, and but for magnetic metals and some other magnets set the film's thinning and inner displacements and each slab's far face, which DFT holds as they are. r²SCAN+rVV10 in our DFT code (PAW, 480 eV, dipole correction) relaxed up to 6 Å on each side of the interface, and the same atoms of each slab alone, for up to three pairs of endings. The values are those of the pair with the highest work of separation less the cost of its two cuts, which is the potential's less what the bare slabs gain in DFT. Band edges are those of the unstrained bulk crystals in HSE06, plus any spin–orbit shift from r²SCAN in VASP, lined up by the atoms' potentials in each slab's middle, and followed to the interface along any field there.", "check_against_measurements": {"summary": "The valence offsets were compared with published measurements on 103 pairs, whatever face was measured, and the conduction offsets on 40, many of them derived from measured gaps. They were 0.91 and 0.93 eV off (root mean square). Half of the valence offsets were within 0.38 eV, but 19 missed by over 1 eV, and the worst by 3.9 eV. Sorted afterwards, those with a face that is said to be made neutral by a partly filled plane, or with a warning of a field, did no better than predicting no change, and those with a gap of over 6 eV were about 1.2 eV off. The work and the dipole are unchecked. About a fifth of the library was added after this comparison: most of its magnets, ordered alloys and semimetals, every crystal of over 24 atoms, and those with Pr, Nd or a noble gas.", "properties": {"valence offset": {"bar": "missed, with a mean error in a change of 0.92 eV, against a bar of 0.35 and 1.76 for predicting no change", "least_change_taken_as_resolved": "0.95 eV"}, "conduction offset": {"bar": "missed, with a mean error in a change of 0.70 eV, against a bar of 0.35 and 1.42 for predicting no change", "least_change_taken_as_resolved": "0.95 eV"}}}, "known_limit": "Our DFT code often warns that a k-mesh, which is shifted off Γ, lacks the crystal's symmetry. For 107 bulk crystals with that warning, the HSE06 gaps were within 0.1 eV of VASP's. Its effect on the slabs is untested.", "warnings": ["InGa₃N₄ is a small ordered cell, which stands for a crystal whose mixed atoms are usually disordered. Its gap and band edges may differ from a random one's by a few tenths of an eV.", "Nothing tests how far the two crystals would react in time, or whether this interface could be grown. Other faces, endings or oxygen contents can give very different values."], "substrate": {"formula": "Ba2HfS4", "space_group": "I4/mmm", "lattice_lengths_A": [4.922, 4.922, 15.737], "face": "(001)", "cells_in_the_ending": 1, "outer_planes_before_relaxing": "S, Ba at 0.3 Å, HfS₂ at 2.6 Å", "on_the_relaxed_bare_face": "each element's outermost atom lies at a depth of 0.0 Å for S, 0.4 Å for Ba and 2.5 Å for Hf", "hse06_gap_eV": 1.62, "r2scan_rvv10_gap_without_spin_orbit_coupling_eV": 1.15, "spin_orbit_coupling_included": true, "bare_ionisation_energy_eV": 4.9, "bare_electron_affinity_eV": 3.28}, "film": {"formula": "InGa3N4", "space_group": "Cm", "lattice_lengths_A": [12.058, 3.263, 5.677], "face": "(010)", "cells_in_the_ending": 1, "outer_planes_before_relaxing": "InGa₃N₄, InGa₃N₄ at 1.6 Å", "on_the_relaxed_bare_face": "each element's outermost atom lies at a depth of 0.0 Å for N, 0.1 Å for In and 0.4 Å for Ga", "note": "The lattice lengths are the unstrained crystal's, and the bare levels the strained film's.", "hse06_gap_eV": 2.19, "r2scan_rvv10_gap_without_spin_orbit_coupling_eV": 1.36, "spin_orbit_coupling_included": true, "bare_ionisation_energy_eV": 6.2, "bare_electron_affinity_eV": 4.01}, "fit": "2 cells of InGa₃N₄(010) on 5 of Ba₂HfS₄(001), with [001] along [2-10], in 121.1 Å² and 329 atoms; the film is strained by +3.2% and −3.1% in the plane and +0.4% along its normal", "values": {"valence_offset_eV": -0.06, "conduction_offset_eV": 0.5, "work_of_separation_J_per_m2": 0.75, "shortest_distance_across_A": 2.44, "interface_dipole_eV": 1.24, "alignment": "between types I and II, as the two valence edges are nearly level"}, "standard_errors": {}, "definitions": {"valence_offset_eV": "The film's valence edge less the substrate's.", "conduction_offset_eV": "The film's conduction edge less the substrate's.", "work_of_separation_J_per_m2": "The energy to part the interface into two relaxed slabs, with the film still strained.", "shortest_distance_across_A": "The shortest distance between an atom of the substrate and one of the film.", "interface_dipole_eV": "How far joining raises the film's levels against the substrate's, from where a common vacuum level puts them."}, "search": ["the learned potential PET-MAD, with D3's dispersion, relaxed 32 placings, and has a work of separation of 0.73 J/m² for this one", "Ba₂HfS₄ ends, before relaxing and in one cell of its face, in S, Ba at 0.3 Å, HfS₂ at 2.6 Å", "InGa₃N₄ ends, before relaxing and in one cell of its face, in InGa₃N₄, InGa₃N₄ at 1.6 Å", "InGa₃N₄'s indices are on its ordered cell's axes, and its (010) is the (11-20) face of its parent wurtzite"], "other_endings": [], "bonding": "shortest distance across 2.44 Å (Ga–S, the film's atom first); contacts within 1.17 times their covalent radii and 0.7 Å of both atoms' shortest: Ga–S 0.8 per nm² at 2.44 Å, In–S 1.7 per nm² at 2.47–2.58 Å, N–Ba 5.0 per nm² at 2.78–3.20 Å, Ga–Ba 3.3 per nm² at 3.25–3.63 Å", "structure": {"cell_A": [[4.922, 9.844, 0.0], [-9.844, 4.922, 0.0], [0.0, 0.0, 60.48]], "symbols": "S Ba Hf S S Ba S S Ba Hf S S Ba S S Ba Hf S S Ba S S Ba Hf S S Ba S S Ba Hf S S Ba S S Ba Hf S S Ba S S Ba Hf S S Ba S S Ba Hf S S Ba S S Ba Hf S S Ba S S Ba Hf S S Ba S S Ba Hf S S Ba S S Ba Hf S S Ba S S Ba Hf S S Ba S S Ba Hf S S Ba S S Ba Hf S S Ba S In Ga Ga Ga N N N N In Ga Ga Ga N N N N In Ga Ga Ga N N N N In Ga Ga Ga N N N N In Ga Ga Ga N N N N In Ga Ga Ga N N N N In Ga Ga Ga N N N N In Ga Ga Ga N N N N In Ga Ga Ga N N N N In Ga Ga Ga N N N N In Ga Ga Ga N N N N In Ga Ga Ga N N N N In Ga Ga Ga N N N N In Ga Ga Ga N N N N In Ga Ga Ga N N N N In Ga Ga Ga N N N N In Ga Ga Ga N N N N In Ga Ga Ga N N N N In Ga Ga Ga N N N N In Ga Ga Ga N N N N In Ga Ga Ga N N N N In Ga Ga Ga N N N N In Ga Ga Ga N N N N In Ga Ga Ga N N N N In Ga Ga Ga N N N N In Ga Ga Ga N N N N In Ga Ga Ga N N N N In Ga Ga Ga N N N N", "substrate_atoms": 105, "positions_from_the_learned_potential_A": [[-0.0, 9.84, 7.86], [-2.46, 7.38, 8.28], [0.0, 9.84, 10.38], [-2.46, 9.84, 10.42], [0.0, 7.38, 10.42], [-2.46, 7.38, 12.66], [-0.0, 9.84, 12.98], [-2.46, 7.38, 15.73], [-0.0, 9.84, 16.05], [-2.46, 7.38, 18.29], [-0.0, 7.38, 18.29], [-2.46, 9.84, 18.29], [-4.92, 4.92, 20.53], [-2.46, 7.38, 20.84], [-0.0, 9.84, 23.6], [-2.46, 7.38, 23.92], [-4.91, 4.94, 26.18], [-2.47, 4.91, 26.19], [-4.91, 7.41, 26.07], [-2.86, 7.38, 28.5], [-5.02, 5.11, 28.68], [-4.93, 4.92, 7.86], [-2.46, 12.3, 8.28], [-4.92, 4.92, 10.38], [-7.38, 4.92, 10.42], [-4.92, 2.46, 10.42], [-2.46, 12.31, 12.66], [-4.92, 4.92, 12.98], [-2.46, 12.31, 15.73], [-4.92, 4.92, 16.05], [-2.46, 12.31, 18.29], [-0.0, 12.31, 18.29], [-7.38, 4.92, 18.29], [-4.92, 9.84, 20.53], [-2.46, 12.31, 20.84], [-4.92, 4.92, 23.6], [-2.46, 12.31, 23.92], [-4.93, 9.88, 26.22], [-2.43, 9.89, 26.39], [-4.89, 12.34, 26.22], [-2.35, 12.62, 28.4], [-5.22, 9.9, 28.66], [-4.93, 9.84, 7.86], [-7.38, 7.38, 8.28], [-4.92, 9.84, 10.38], [-7.38, 9.84, 10.42], [-4.92, 7.38, 10.42], [-7.38, 7.38, 12.66], [-4.92, 9.84, 12.98], [-7.38, 7.38, 15.73], [-4.92, 9.84, 16.05], [-7.38, 7.38, 18.29], [-4.92, 7.38, 18.29], [2.46, 4.92, 18.29], [-9.84, 4.92, 20.53], [-7.38, 7.38, 20.84], [-4.92, 9.84, 23.6], [-7.38, 7.38, 23.92], [-9.82, 4.93, 26.11], [-7.37, 4.92, 26.03], [-0.0, 2.45, 26.0], [-7.4, 7.45, 28.34], [-9.56, 5.17, 28.74], [4.92, 9.84, 7.86], [2.46, 7.38, 8.28], [-4.92, 14.76, 10.38], [2.46, 9.84, 10.42], [-4.92, 12.3, 10.42], [2.46, 7.38, 12.66], [4.92, 9.84, 12.98], [2.46, 7.38, 15.73], [4.92, 9.84, 16.05], [2.46, 7.38, 18.29], [-4.92, 12.31, 18.29], [2.46, 9.84, 18.29], [0.0, 4.92, 20.53], [2.46, 7.38, 20.84], [4.92, 9.84, 23.6], [2.46, 7.38, 23.92], [-0.03, 4.91, 26.06], [2.42, 4.95, 26.06], [-0.08, 7.35, 26.2], [2.32, 7.14, 28.46], [0.0, 4.55, 28.63], [-0.0, 4.92, 7.86], [-2.46, 2.46, 8.28], [0.0, 4.92, 10.38], [-2.46, 4.92, 10.42], [0.0, 2.46, 10.42], [-2.46, 2.46, 12.66], [-0.0, 4.92, 12.98], [-2.46, 2.46, 15.73], [-0.0, 4.92, 16.05], [-2.46, 2.46, 18.29], [-0.0, 2.46, 18.29], [-2.46, 4.92, 18.29], [0.0, 9.84, 20.53], [-2.46, 2.46, 20.84], [-0.0, 4.92, 23.6], [-2.46, 2.46, 23.92], [0.03, 9.81, 26.16], [2.5, 9.8, 26.13], [-4.87, 2.44, 26.29], [-2.26, 2.3, 28.4], [0.35, 9.54, 28.71], [-4.54, 9.97, 52.47], [3.5, 7.67, 52.17], [0.47, 7.63, 52.21], [-1.4, 10.16, 52.14], [-6.43, 10.75, 52.42], [1.98, 8.62, 52.62], [-1.26, 8.3, 52.28], [-2.88, 11.21, 52.46], [1.67, 9.88, 50.94], [-2.39, 7.78, 50.8], [-5.67, 7.36, 50.87], [2.46, 5.31, 50.83], [-0.25, 10.81, 50.75], [-4.18, 8.58, 50.91], [-7.53, 8.26, 50.81], [0.77, 6.35, 50.81], [-4.52, 9.83, 49.21], [3.74, 7.78, 49.14], [0.48, 7.41, 49.16], [-1.25, 10.28, 49.14], [-6.44, 10.78, 49.16], [1.98, 8.62, 49.23], [-1.36, 8.3, 49.15], [-2.97, 11.27, 49.19], [1.63, 9.84, 47.54], [-2.39, 7.79, 47.54], [-5.68, 7.39, 47.54], [2.44, 5.37, 47.54], [-0.29, 10.8, 47.54], [-4.17, 8.58, 47.54], [-7.51, 8.29, 47.54], [0.72, 6.36, 47.54], [-4.52, 9.84, 45.91], [3.77, 7.79, 45.91], [0.47, 7.39, 45.91], [-1.25, 10.29, 45.91], [-6.44, 10.8, 45.9], [1.98, 8.58, 45.91], [-1.36, 8.29, 45.91], [-2.97, 11.28, 45.91], [1.63, 9.84, 44.27], [-2.39, 7.79, 44.27], [-5.68, 7.39, 44.27], [2.44, 5.37, 44.27], [-0.29, 10.8, 44.27], [-4.17, 8.58, 44.27], [-7.51, 8.29, 44.27], [0.72, 6.36, 44.27], [-4.52, 9.84, 42.63], [3.77, 7.79, 42.63], [0.47, 7.39, 42.63], [-1.25, 10.29, 42.63], [-6.44, 10.8, 42.63], [1.98, 8.58, 42.63], [-1.36, 8.29, 42.63], [-2.97, 11.28, 42.63], [1.63, 9.84, 40.99], [-2.39, 7.79, 40.99], [-5.68, 7.39, 40.99], [2.44, 5.37, 40.99], [-0.29, 10.8, 40.99], [-4.17, 8.58, 40.99], [-7.51, 8.29, 40.99], [0.72, 6.36, 40.99], [-4.52, 9.84, 39.35], [3.77, 7.79, 39.35], [0.47, 7.39, 39.35], [-1.25, 10.29, 39.35], [-6.44, 10.8, 39.35], [1.98, 8.58, 39.35], [-1.36, 8.29, 39.35], [-2.97, 11.28, 39.35], [1.63, 9.84, 37.71], [-2.39, 7.79, 37.71], [-5.68, 7.39, 37.71], [2.44, 5.37, 37.71], [-0.29, 10.8, 37.71], [-4.17, 8.58, 37.71], [-7.51, 8.29, 37.71], [0.72, 6.36, 37.71], [-4.52, 9.84, 36.08], [3.77, 7.79, 36.08], [0.47, 7.39, 36.07], [-1.25, 10.29, 36.07], [-6.44, 10.8, 36.07], [1.98, 8.58, 36.08], [-1.36, 8.29, 36.07], [-2.97, 11.28, 36.08], [1.65, 9.86, 34.41], [-2.4, 7.75, 34.54], [-5.68, 7.37, 34.45], [2.44, 5.32, 34.5], [-0.27, 10.82, 34.52], [-4.18, 8.58, 34.41], [-7.53, 8.25, 34.43], [0.74, 6.32, 34.45], [-4.49, 9.84, 32.71], [3.7, 7.79, 32.84], [0.57, 7.35, 32.8], [-1.24, 10.28, 32.92], [-6.39, 10.78, 32.91], [1.96, 8.65, 32.7], [-1.27, 8.3, 32.96], [-2.98, 11.25, 32.93], [1.43, 9.91, 31.02], [-2.49, 7.64, 31.72], [-5.57, 7.57, 31.43], [2.37, 5.19, 31.51], [-0.39, 10.83, 31.36], [-4.0, 8.52, 31.1], [-7.33, 8.24, 31.25], [0.95, 6.34, 31.18], [-7.0, 5.05, 52.47], [1.04, 2.74, 52.17], [-2.0, 2.71, 52.21], [-3.86, 5.23, 52.14], [-8.89, 5.83, 52.42], [-0.48, 3.7, 52.62], [-3.72, 3.38, 52.28], [-5.34, 6.29, 52.46], [-0.79, 4.96, 50.94], [-4.86, 2.86, 50.8], [-3.21, 12.28, 50.87], [0.0, 0.39, 50.83], [-2.71, 5.89, 50.75], [-6.64, 3.66, 50.91], [-5.07, 13.19, 50.81], [-1.69, 1.43, 50.81], [-6.98, 4.9, 49.21], [1.28, 2.86, 49.14], [-1.98, 2.48, 49.16], [-3.71, 5.36, 49.14], [-8.91, 5.86, 49.16], [-0.49, 3.7, 49.23], [-3.83, 3.38, 49.15], [-5.43, 6.35, 49.19], [-0.83, 4.92, 47.54], [-4.85, 2.86, 47.54], [-3.22, 12.32, 47.54], [-0.02, 0.44, 47.54], [-2.75, 5.88, 47.54], [-6.63, 3.66, 47.54], [-5.05, 13.22, 47.54], [-1.74, 1.43, 47.54], [-6.98, 4.92, 45.91], [1.31, 2.86, 45.91], [-1.99, 2.47, 45.91], [-3.71, 5.37, 45.91], [-8.9, 5.88, 45.9], [-0.48, 3.66, 45.91], [-3.82, 3.37, 45.91], [-5.43, 6.36, 45.91], [-0.83, 4.92, 44.27], [-4.85, 2.86, 44.27], [-3.22, 12.32, 44.27], [-0.02, 0.44, 44.27], [-2.75, 5.88, 44.27], [-6.63, 3.66, 44.27], [-5.05, 13.22, 44.27], [-1.74, 1.43, 44.27], [-6.98, 4.92, 42.63], [1.31, 2.86, 42.63], [-1.99, 2.47, 42.63], [-3.71, 5.37, 42.63], [-8.9, 5.88, 42.63], [-0.48, 3.66, 42.63], [-3.82, 3.37, 42.63], [-5.43, 6.36, 42.63], [-0.83, 4.92, 40.99], [-4.85, 2.86, 40.99], [-3.22, 12.32, 40.99], [-0.02, 0.44, 40.99], [-2.75, 5.88, 40.99], [-6.63, 3.66, 40.99], [-5.05, 13.22, 40.99], [-1.74, 1.43, 40.99], [-6.98, 4.92, 39.35], [1.31, 2.86, 39.35], [-1.99, 2.47, 39.35], [-3.71, 5.37, 39.35], [-8.9, 5.88, 39.35], [-0.48, 3.66, 39.35], [-3.82, 3.37, 39.35], [-5.43, 6.36, 39.35], [-0.83, 4.92, 37.71], [-4.85, 2.86, 37.71], [-3.22, 12.32, 37.71], [-0.02, 0.44, 37.71], [-2.75, 5.88, 37.71], [-6.63, 3.66, 37.71], [-5.05, 13.22, 37.71], [-1.74, 1.43, 37.71], [-6.98, 4.92, 36.08], [1.31, 2.86, 36.08], [-1.99, 2.47, 36.07], [-3.71, 5.37, 36.07], [-8.9, 5.88, 36.07], [-0.48, 3.66, 36.08], [-3.82, 3.37, 36.07], [-5.43, 6.36, 36.08], [-0.81, 4.86, 34.35], [-4.87, 2.89, 34.48], [-3.25, 12.36, 34.51], [-0.02, 0.46, 34.42], [-2.73, 5.84, 34.45], [-6.66, 3.72, 34.36], [-5.07, 13.24, 34.47], [-1.73, 1.47, 34.4], [-7.01, 4.99, 32.65], [1.28, 2.81, 32.75], [-1.98, 2.42, 32.66], [-3.63, 5.31, 32.76], [-8.96, 5.86, 32.7], [-0.48, 3.66, 32.61], [-3.85, 3.38, 32.79], [-5.37, 6.29, 32.81], [-0.7, 5.02, 30.96], [-5.2, 2.79, 31.54], [-3.37, 12.52, 31.59], [-0.24, 0.29, 31.13], [-2.59, 5.88, 31.21], [-6.8, 3.63, 31.0], [-5.08, 13.15, 31.33], [-1.82, 1.38, 31.05]], "relaxed_positions_A": [[-0.0, 9.84, 7.86], [-2.46, 7.38, 8.28], [0.0, 9.84, 10.38], [-2.46, 9.84, 10.42], [0.0, 7.38, 10.42], [-2.46, 7.38, 12.66], [0.0, 9.84, 12.98], [-2.46, 7.38, 15.73], [0.0, 9.84, 16.05], [-2.46, 7.38, 18.29], [0.0, 7.38, 18.29], [-2.46, 9.84, 18.29], [-4.92, 4.92, 20.53], [-2.46, 7.38, 20.84], [0.0, 9.84, 23.6], [-2.46, 7.38, 23.92], [-4.91, 4.93, 26.18], [-2.47, 4.92, 26.18], [-4.92, 7.41, 26.09], [-2.86, 7.38, 28.51], [-5.0, 5.08, 28.69], [-4.93, 4.92, 7.86], [-2.46, 12.3, 8.28], [-4.92, 4.92, 10.38], [-7.38, 4.92, 10.42], [-4.92, 2.46, 10.42], [-2.46, 12.31, 12.66], [-4.92, 4.92, 12.98], [-2.46, 12.31, 15.73], [-4.92, 4.92, 16.05], [-2.46, 12.31, 18.29], [0.0, 12.31, 18.29], [-7.38, 4.92, 18.29], [-4.92, 9.84, 20.53], [-2.46, 12.31, 20.84], [-4.92, 4.92, 23.6], [-2.46, 12.31, 23.92], [-4.92, 9.88, 26.22], [-2.44, 9.88, 26.35], [-4.91, 12.34, 26.21], [-2.36, 12.6, 28.42], [-5.19, 9.91, 28.66], [-4.93, 9.84, 7.86], [-7.38, 7.38, 8.28], [-4.92, 9.84, 10.38], [-7.38, 9.84, 10.42], [-4.92, 7.38, 10.42], [-7.38, 7.38, 12.66], [-4.92, 9.84, 12.98], [-7.38, 7.38, 15.73], [-4.92, 9.84, 16.05], [-7.38, 7.38, 18.29], [-4.92, 7.38, 18.29], [2.46, 4.92, 18.29], [-9.84, 4.92, 20.53], [-7.38, 7.38, 20.84], [-4.92, 9.84, 23.6], [-7.38, 7.38, 23.92], [-9.82, 4.93, 26.1], [-7.37, 4.92, 26.06], [-0.01, 2.45, 26.02], [-7.4, 7.46, 28.36], [-9.56, 5.18, 28.76], [4.92, 9.84, 7.86], [2.46, 7.38, 8.28], [-4.92, 14.76, 10.38], [2.46, 9.84, 10.42], [-4.92, 12.3, 10.42], [2.46, 7.38, 12.66], [4.92, 9.84, 12.98], [2.46, 7.38, 15.73], [4.92, 9.84, 16.05], [2.46, 7.38, 18.29], [-4.92, 12.31, 18.29], [2.46, 9.84, 18.29], [0.0, 4.92, 20.53], [2.46, 7.38, 20.84], [4.92, 9.84, 23.6], [2.46, 7.38, 23.92], [-0.03, 4.91, 26.05], [2.43, 4.94, 26.08], [-0.06, 7.35, 26.17], [2.35, 7.15, 28.46], [-0.0, 4.56, 28.64], [-0.0, 4.92, 7.86], [-2.46, 2.46, 8.28], [0.0, 4.92, 10.38], [-2.46, 4.92, 10.42], [0.0, 2.46, 10.42], [-2.46, 2.46, 12.66], [0.0, 4.92, 12.98], [-2.46, 2.46, 15.73], [0.0, 4.92, 16.05], [-2.46, 2.46, 18.29], [0.0, 2.46, 18.29], [-2.46, 4.92, 18.29], [0.0, 9.84, 20.53], [-2.46, 2.46, 20.84], [0.0, 4.92, 23.6], [-2.46, 2.46, 23.92], [0.03, 9.81, 26.16], [2.5, 9.82, 26.15], [-4.88, 2.44, 26.28], [-2.27, 2.31, 28.43], [0.33, 9.5, 28.72], [-4.54, 9.98, 52.48], [3.5, 7.67, 52.18], [0.46, 7.63, 52.22], [-1.4, 10.16, 52.15], [-6.43, 10.75, 52.43], [1.98, 8.63, 52.63], [-1.26, 8.31, 52.3], [-2.88, 11.21, 52.48], [1.67, 9.88, 50.95], [-2.4, 7.78, 50.81], [-5.67, 7.36, 50.89], [2.46, 5.32, 50.84], [-0.25, 10.81, 50.76], [-4.19, 8.59, 50.93], [-7.53, 8.27, 50.83], [0.77, 6.35, 50.82], [-4.52, 9.83, 49.22], [3.74, 7.78, 49.16], [0.48, 7.41, 49.17], [-1.25, 10.28, 49.15], [-6.45, 10.78, 49.18], [1.97, 8.62, 49.24], [-1.37, 8.3, 49.16], [-2.97, 11.28, 49.2], [1.63, 9.85, 47.56], [-2.39, 7.79, 47.56], [-5.68, 7.4, 47.56], [2.44, 5.37, 47.56], [-0.29, 10.8, 47.56], [-4.17, 8.59, 47.56], [-7.51, 8.3, 47.56], [0.72, 6.36, 47.56], [-4.52, 9.85, 45.92], [3.76, 7.79, 45.92], [0.47, 7.4, 45.92], [-1.25, 10.29, 45.92], [-6.45, 10.8, 45.92], [1.98, 8.59, 45.92], [-1.36, 8.3, 45.92], [-2.97, 11.28, 45.92], [1.63, 9.85, 44.28], [-2.39, 7.79, 44.28], [-5.68, 7.4, 44.28], [2.44, 5.37, 44.28], [-0.29, 10.8, 44.28], [-4.17, 8.59, 44.28], [-7.51, 8.3, 44.28], [0.72, 6.36, 44.28], [-4.52, 9.85, 42.64], [3.76, 7.79, 42.64], [0.47, 7.4, 42.64], [-1.25, 10.29, 42.64], [-6.45, 10.8, 42.64], [1.98, 8.59, 42.64], [-1.36, 8.3, 42.64], [-2.97, 11.28, 42.64], [1.63, 9.85, 41.0], [-2.39, 7.79, 41.0], [-5.68, 7.4, 41.0], [2.44, 5.37, 41.0], [-0.29, 10.8, 41.0], [-4.17, 8.59, 41.0], [-7.51, 8.3, 41.0], [0.72, 6.36, 41.0], [-4.52, 9.85, 39.37], [3.76, 7.79, 39.36], [0.47, 7.4, 39.36], [-1.25, 10.29, 39.36], [-6.45, 10.8, 39.36], [1.98, 8.59, 39.37], [-1.36, 8.3, 39.36], [-2.97, 11.28, 39.36], [1.63, 9.85, 37.73], [-2.39, 7.79, 37.73], [-5.68, 7.4, 37.73], [2.44, 5.37, 37.73], [-0.29, 10.8, 37.73], [-4.17, 8.59, 37.73], [-7.51, 8.3, 37.73], [0.72, 6.36, 37.73], [-4.52, 9.85, 36.09], [3.76, 7.79, 36.09], [0.47, 7.4, 36.09], [-1.25, 10.29, 36.09], [-6.45, 10.8, 36.09], [1.98, 8.59, 36.09], [-1.36, 8.3, 36.09], [-2.97, 11.28, 36.09], [1.64, 9.86, 34.41], [-2.4, 7.76, 34.55], [-5.68, 7.38, 34.46], [2.44, 5.32, 34.51], [-0.27, 10.83, 34.53], [-4.18, 8.58, 34.42], [-7.53, 8.25, 34.44], [0.74, 6.32, 34.47], [-4.5, 9.85, 32.72], [3.7, 7.79, 32.86], [0.56, 7.35, 32.81], [-1.25, 10.29, 32.92], [-6.39, 10.78, 32.93], [1.95, 8.65, 32.71], [-1.27, 8.31, 32.98], [-2.98, 11.25, 32.94], [1.42, 9.9, 31.02], [-2.5, 7.66, 31.73], [-5.58, 7.57, 31.44], [2.36, 5.2, 31.52], [-0.39, 10.84, 31.36], [-4.01, 8.53, 31.11], [-7.34, 8.25, 31.27], [0.94, 6.34, 31.21], [-7.0, 5.06, 52.48], [1.04, 2.75, 52.18], [-2.0, 2.71, 52.22], [-3.87, 5.24, 52.15], [-8.9, 5.83, 52.43], [-0.48, 3.71, 52.63], [-3.73, 3.38, 52.3], [-5.35, 6.29, 52.48], [-0.79, 4.96, 50.95], [-4.86, 2.86, 50.81], [-3.21, 12.28, 50.89], [-0.0, 0.4, 50.84], [-2.71, 5.89, 50.76], [-6.65, 3.66, 50.93], [-5.07, 13.19, 50.83], [-1.7, 1.43, 50.82], [-6.98, 4.91, 49.22], [1.28, 2.86, 49.16], [-1.98, 2.49, 49.17], [-3.71, 5.36, 49.15], [-8.91, 5.86, 49.18], [-0.49, 3.7, 49.24], [-3.83, 3.38, 49.16], [-5.43, 6.36, 49.2], [-0.83, 4.92, 47.56], [-4.85, 2.87, 47.56], [-3.22, 12.32, 47.56], [-0.02, 0.45, 47.56], [-2.75, 5.88, 47.56], [-6.63, 3.67, 47.56], [-5.05, 13.22, 47.56], [-1.74, 1.44, 47.56], [-6.98, 4.92, 45.92], [1.3, 2.87, 45.92], [-1.99, 2.48, 45.92], [-3.71, 5.37, 45.92], [-8.91, 5.88, 45.92], [-0.48, 3.67, 45.92], [-3.82, 3.38, 45.92], [-5.43, 6.36, 45.92], [-0.83, 4.92, 44.28], [-4.85, 2.87, 44.28], [-3.22, 12.32, 44.28], [-0.02, 0.45, 44.28], [-2.75, 5.88, 44.28], [-6.63, 3.67, 44.28], [-5.05, 13.22, 44.28], [-1.74, 1.44, 44.28], [-6.98, 4.92, 42.64], [1.3, 2.87, 42.64], [-1.99, 2.48, 42.64], [-3.71, 5.37, 42.64], [-8.91, 5.88, 42.64], [-0.48, 3.67, 42.64], [-3.82, 3.38, 42.64], [-5.43, 6.36, 42.64], [-0.83, 4.92, 41.0], [-4.85, 2.87, 41.0], [-3.22, 12.32, 41.0], [-0.02, 0.45, 41.0], [-2.75, 5.88, 41.0], [-6.63, 3.67, 41.0], [-5.05, 13.22, 41.0], [-1.74, 1.44, 41.0], [-6.98, 4.92, 39.37], [1.3, 2.87, 39.36], [-1.99, 2.48, 39.36], [-3.71, 5.37, 39.36], [-8.91, 5.88, 39.36], [-0.48, 3.67, 39.37], [-3.82, 3.38, 39.36], [-5.43, 6.36, 39.36], [-0.83, 4.92, 37.73], [-4.85, 2.87, 37.73], [-3.22, 12.32, 37.73], [-0.02, 0.45, 37.73], [-2.75, 5.88, 37.73], [-6.63, 3.67, 37.73], [-5.05, 13.22, 37.73], [-1.74, 1.44, 37.73], [-6.98, 4.92, 36.09], [1.3, 2.87, 36.09], [-1.99, 2.48, 36.09], [-3.71, 5.37, 36.09], [-8.91, 5.88, 36.09], [-0.48, 3.67, 36.09], [-3.82, 3.38, 36.09], [-5.43, 6.36, 36.09], [-0.81, 4.86, 34.36], [-4.87, 2.9, 34.49], [-3.24, 12.36, 34.52], [-0.03, 0.46, 34.43], [-2.73, 5.85, 34.47], [-6.66, 3.72, 34.37], [-5.08, 13.24, 34.49], [-1.73, 1.48, 34.42], [-7.02, 4.99, 32.66], [1.27, 2.81, 32.75], [-1.99, 2.42, 32.68], [-3.64, 5.32, 32.77], [-8.97, 5.86, 32.72], [-0.49, 3.67, 32.62], [-3.84, 3.39, 32.81], [-5.38, 6.29, 32.82], [-0.7, 5.02, 30.96], [-5.2, 2.81, 31.55], [-3.39, 12.52, 31.6], [-0.25, 0.3, 31.13], [-2.59, 5.89, 31.22], [-6.81, 3.63, 31.02], [-5.1, 13.15, 31.34], [-1.83, 1.38, 31.07]], "largest_force_eV_per_A": 0.038}, "run_times": ["structure search with the learned potential PET-MAD and D3 (329 atoms): 1,019 s on 16 vCPUs (AMD EPYC).", "r²SCAN+rVV10 potentials and edges of a bulk crystal in our DFT code, 2 runs (7 to 8 atoms): 10 to 13 s each on 16 vCPUs (AMD EPYC).", "HSE06 band edges of a bulk crystal in our DFT code, 2 runs (7 to 8 atoms): 9 s each on 16 vCPUs (AMD EPYC, Intel Xeon).", "r²SCAN+rVV10 relaxation of a slab in our DFT code, 3 runs (105 to 329 atoms): 179 to 3,589 s each on 16 vCPUs (Intel Xeon).", "r²SCAN+rVV10 single point of a slab in our DFT code, 3 runs (105 to 329 atoms): 60 to 940 s each on 16 vCPUs (Intel Xeon)."]}